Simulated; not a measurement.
{"material": "Fm-3m CoSi₂(110) on Pnma YCrO₃(100)", "family": "metals on semiconductors and insulators", "design": {"substrate": "YCrO3", "film": "CoSi2", "fit": 1}, "method": "One abrupt interface between two stoichiometric slabs in vacuum, at 0 K, with the film strained to the substrate. Indices are on the axes of each space group's standard setting. Each crystal was relaxed beforehand in r²SCAN+rVV10 in VASP. The learned potential PET-MAD ranked its faces and endings, and with D3 chose the arrangement, and but for magnetic metals and some other magnets set the film's thinning and inner displacements and each slab's far face, which DFT holds as they are. r²SCAN+rVV10 in our DFT code (PAW, 480 eV, dipole correction) relaxed up to 6 Å on each side of the interface, and the same atoms of each slab alone, for up to three pairs of endings. The values are those of the pair with the highest work of separation less the cost of its two cuts, which is the potential's less what the bare slabs gain in DFT. Band edges are those of the unstrained bulk crystals in HSE06, plus any spin–orbit shift from r²SCAN in VASP, lined up by the atoms' potentials in each slab's middle, and followed to the interface along any field there.", "check_against_measurements": {"summary": "The barriers were compared with published measurements on 249 pairs, whatever face was measured and with a pair's two barriers related by its measured gap, and were 0.45 eV off for electrons and 0.53 for holes (root mean square), with the largest misses on wide gaps. Their differences between two substrates under one metal beat predicting none, though for electrons only narrowly without the gaps of over 5 eV, but those between two metals on one substrate didn't: they were 0.44 eV off against 0.38, though 70% of those measured at 0.2 eV or more had the right sign. The works were compared with those of 62 pairs, mostly from liquid drops on ceramics or glass and then raised by 28% (the median by which the solid metals' calculated surface energies exceed their liquids' measured surface tensions), and were 0.76 J/m² too high on average, most of all on nitrides, SiC and diamond, and their differences were worse than predicting none (1.04 against 0.54 J/m²). The dipole is unchecked. Where two metals' barriers were calculated to differ by 0.65 eV or more, the measured difference was typically a third of that, so a ranking of metals is the calculation's, and may not hold in real contacts. The 25 electron barriers that were calculated at 0.6 eV or less, with 1.5 eV or more for holes, were 0.5 eV too low on average. About a fifth of the library was added after this comparison: most of its magnets, ordered alloys and semimetals, every crystal of over 24 atoms, and those with Pr, Nd or a noble gas. Eleven electron barriers with those metals, seven of them Cr's, were then 0.77 eV off, or 0.43 without Cr on BN, which was 2.2 eV too low. Three more were stopped unfinished.", "properties": {"electron barrier": {"bar": "missed, with an error in a change of substrate of 0.63 eV, against a bar of 0.40 and 1.31 for predicting no change", "least_change_taken_as_resolved": "0.65 eV"}, "hole barrier": {"bar": "missed, with an error in a change of substrate of 0.80 eV, against a bar of 0.40 and 1.71 for predicting no change", "least_change_taken_as_resolved": "0.8 eV"}}, "failed": {"a barrier's change between two metals on one substrate": "an error of 0.44 eV, against a bar of 0.40 and 0.38 for predicting no change", "work of separation": "an error in a change of 1.04 J/m², against a bar of 0.45 and 0.54 for predicting no change"}}, "known_limit": "Against measurements of liquid metals on crystals with a gap, this method's works of separation did worse than predicting no change. They are those of ideal, clean faces, and can be many times the measured ones, above all on diamond, SiC and nitrides.", "warnings": ["HSE06 can miss a magnet's gap by over 1 eV. It makes those of iron(III)'s and chromium(III)'s oxides too wide, and those of manganese(II)'s compounds too narrow.", "Nothing tests how far the two crystals would react in time, or whether this interface could be grown. Other faces, endings or oxygen contents can give very different values."], "substrate": {"formula": "YCrO3", "space_group": "Pnma", "lattice_lengths_A": [5.527, 7.524, 5.227], "face": "(100)", "cells_in_the_ending": 1, "outer_planes_before_relaxing": "O₂, YO at 0.8 Å, Cr₂O at 1.2 Å, Y at 1.5 Å", "on_the_relaxed_bare_face": "each element's outermost atom lies at a depth of 0.0 Å for O, 0.7 Å for Y and 0.9 Å for Cr", "space_group_note": "The group is that without the spins. The cell was relaxed in a magnetic order of lower symmetry.", "hse06_gap_eV": 4.43, "r2scan_rvv10_gap_without_spin_orbit_coupling_eV": 2.53, "spin_orbit_coupling_included": false, "bare_ionisation_energy_eV": 6.52, "bare_electron_affinity_eV": 2.09}, "film": {"formula": "CoSi2", "space_group": "Fm-3m", "lattice_lengths_A": [5.308, 5.308, 5.308], "face": "(110)", "cells_in_the_ending": 1, "outer_planes_before_relaxing": "CoSi₂, CoSi₂ at 1.9 Å", "on_the_relaxed_bare_face": "each element's outermost atom lies at a depth of 0.0 Å for Co and 0.1 Å for Si", "note": "The lattice lengths are the unstrained crystal's, and the bare levels the strained film's.", "bare_work_function_eV": 5.02}, "fit": "2 cells of CoSi₂(110) on 1 of YCrO₃(100), with [001] along [001], in 39.3 Å² and 112 atoms; the film is strained by +0.2% and −1.5% in the plane and +0.8% along its normal", "values": {"electron_barrier_eV": 1.48, "hole_barrier_eV": 2.96, "work_of_separation_J_per_m2": 2.09, "shortest_distance_across_A": 1.72, "interface_dipole_eV": 1.46}, "standard_errors": {}, "definitions": {"electron_barrier_eV": "The substrate's conduction edge less the Fermi level.", "hole_barrier_eV": "The Fermi level less the substrate's valence edge.", "work_of_separation_J_per_m2": "The energy to part the interface into two relaxed slabs, with the film still strained.", "shortest_distance_across_A": "The shortest distance between an atom of the substrate and one of the film.", "interface_dipole_eV": "How far joining raises the film's levels against the substrate's, from where a common vacuum level puts them."}, "search": ["the learned potential PET-MAD, with D3's dispersion, relaxed 32 placings, and has a work of separation of 1.77 J/m² for this one", "YCrO₃ ends, before relaxing and in one cell of its face, in O₂, YO at 0.8 Å, Cr₂O at 1.2 Å, Y at 1.5 Å", "CoSi₂ ends, before relaxing and in one cell of its face, in CoSi₂, CoSi₂ at 1.9 Å", "the potential has no spin, and was given Ga in place of Cr"], "other_endings": [], "bonding": "shortest distance across 1.72 Å (Si–O, the film's atom first); contacts within 1.17 times their covalent radii and 0.7 Å of both atoms' shortest: Si–O 5.1 per nm² at 1.72 Å, Co–O 2.5 per nm² at 2.23 Å, Si–Cr 5.1 per nm² at 2.92 Å, Co–Cr 5.1 per nm² at 3.00 Å, Co–Y 2.5 per nm² at 3.15 Å, Si–Y 5.1 per nm² at 3.24 Å", "magnetism": ["bulk YCrO₃ is antiferromagnetic, with 2.8 µB on Cr, which came lowest from 4 collinear starts in VASP's r²SCAN before it was relaxed, by 7 meV for each magnetic atom; longer and non-collinear orders weren't tried, and the real crystal's may differ", "in our DFT code's spheres, which differ from VASP's, its magnetic atoms nearest the interface have 2.4 µB on Cr, against 2.2 µB on Cr at the bare face; inside the slab they have 2.3 µB on Cr", "YCrO₃'s cells are counted as magnetic ones, and its slab's moments needn't cancel", "YCrO₃'s edges leave out spin–orbit coupling", "with spins started as in the bulk, the joined cell has 0.0 µB, and its parts 0.0"], "moments_of_the_structures_atoms_bohr_magnetons": [-0.04, 0.04, -0.0, 0.0, 2.22, -2.22, -0.0, 0.0, -0.01, 0.01, -0.0, 0.0, 0.0, -0.0, -2.31, 2.31, 0.0, -0.0, 0.0, -0.0, -0.01, 0.01, 0.0, -0.0, 2.33, -2.33, 0.0, -0.0, -0.0, 0.0, 0.0, -0.0, 0.0, 0.0, -2.33, 2.33, -0.0, -0.0, 0.0, -0.0, -0.0, 0.0, 0.0, -0.0, 2.33, -2.33, 0.0, 0.0, -0.0, 0.0, -0.0, 0.0, -0.0, 0.0, -2.32, 2.32, -0.0, -0.0, 0.0, -0.0, -0.0, 0.0, -0.0, -0.0, 2.41, -2.41, -0.0, -0.0, 0.01, -0.01, 0.0, 0.0, -0.0, 0.0, -0.0, 0.0, 0.0, -0.0, 0.0, 0.01, 0.0, 0.0, -0.0, 0.0, 0.0, -0.02, -0.0, 0.0, -0.0, 0.0, 0.0, 0.0, -0.0, 0.0, -0.0, -0.0, -0.0, -0.0, 0.0, -0.0, -0.01, -0.0, -0.0, 0.0, -0.0, -0.0, 0.02, -0.0, 0.0, 0.0, -0.0, -0.0], "structure": {"cell_A": [[5.227, 0.0, 0.0], [0.0, 7.524, 0.0], [0.0, 0.0, 44.8]], "symbols": "O O Y O Cr Cr O Y O O O O Y O Cr Cr O Y O O O O Y O Cr Cr O Y O O O O Y O Cr Cr O Y O O O O Y O Cr Cr O Y O O O O Y O Cr Cr O Y O O O O Y O Cr Cr O Y O O Co Si Si Co Si Si Co Si Si Co Si Si Co Si Si Co Si Si Co Si Si Co Si Si Co Si Si Co Si Si Co Si Si Co Si Si Co Si Si Co Si Si", "substrate_atoms": 70, "positions_from_the_learned_potential_A": [[3.49, 3.61, 6.74], [3.49, 0.15, 6.74], [2.73, 5.64, 7.34], [0.54, 1.88, 7.34], [5.1, 0.13, 7.71], [5.1, 3.64, 7.71], [4.91, 5.64, 7.67], [2.65, 1.88, 7.85], [1.55, 4.16, 8.69], [1.55, 7.13, 8.69], [4.23, 3.37, 9.39], [4.23, 0.38, 9.39], [0.14, 5.64, 9.99], [2.04, 1.88, 10.16], [2.59, 0.02, 10.37], [2.59, 3.74, 10.37], [3.14, 5.64, 10.51], [5.13, 1.88, 10.8], [1.02, 4.18, 11.5], [1.02, 7.11, 11.5], [3.62, 3.35, 12.07], [3.62, 0.41, 12.07], [2.52, 5.64, 12.79], [0.56, 1.88, 12.97], [0.0, 0.0, 13.17], [0.0, 3.76, 13.17], [4.67, 5.64, 13.36], [2.71, 1.88, 13.54], [1.61, 4.17, 14.26], [1.61, 7.12, 14.26], [4.22, 3.35, 14.83], [4.22, 0.41, 14.83], [0.1, 5.64, 15.55], [2.06, 1.88, 15.73], [2.61, 0.0, 15.93], [2.61, 3.76, 15.93], [3.17, 5.64, 16.13], [5.13, 1.88, 16.31], [1.01, 4.17, 17.03], [1.01, 7.12, 17.03], [3.62, 3.35, 17.6], [3.62, 0.41, 17.6], [2.52, 5.64, 18.32], [0.56, 1.88, 18.5], [0.0, 0.0, 18.69], [0.0, 3.76, 18.69], [4.67, 5.64, 18.89], [2.71, 1.88, 19.07], [1.61, 4.17, 19.79], [1.61, 7.12, 19.79], [4.21, 3.37, 20.4], [4.22, 0.4, 20.41], [0.1, 5.64, 21.06], [2.07, 1.88, 21.31], [2.61, 7.52, 21.46], [2.61, 3.77, 21.47], [3.18, 5.64, 21.72], [5.13, 1.89, 21.83], [1.0, 4.18, 22.55], [1.01, 7.09, 22.55], [3.61, 3.37, 23.22], [3.61, 0.39, 23.22], [2.57, 5.64, 23.89], [0.51, 1.88, 24.01], [0.01, 7.49, 24.19], [0.0, 3.8, 24.2], [4.75, 5.65, 24.54], [2.65, 1.88, 24.67], [1.67, 4.0, 25.21], [1.67, 7.28, 25.22], [5.12, 1.89, 38.06], [1.19, 3.77, 38.0], [3.83, 3.77, 38.0], [2.51, 3.77, 36.15], [3.83, 1.89, 36.21], [1.2, 1.89, 36.21], [5.13, 1.88, 34.32], [1.21, 3.77, 34.28], [3.82, 3.77, 34.28], [2.52, 3.77, 32.42], [3.83, 1.89, 32.42], [1.21, 1.89, 32.42], [5.12, 1.88, 30.54], [1.21, 3.77, 30.55], [3.82, 3.77, 30.55], [2.5, 3.77, 28.63], [3.83, 1.89, 28.7], [1.21, 1.89, 28.68], [5.11, 1.88, 26.79], [1.16, 3.79, 26.87], [3.93, 3.71, 26.93], [5.12, 5.65, 38.06], [1.19, 0.01, 38.0], [3.83, 0.01, 38.0], [2.51, 0.0, 36.15], [3.83, 5.65, 36.21], [1.2, 5.65, 36.21], [5.13, 5.65, 34.32], [1.21, 0.0, 34.28], [3.82, 0.0, 34.28], [2.52, 0.01, 32.42], [3.83, 5.65, 32.42], [1.21, 5.65, 32.42], [5.14, 5.65, 30.52], [1.21, 0.01, 30.55], [3.82, 7.52, 30.55], [2.5, 7.52, 28.63], [3.81, 5.65, 28.68], [1.16, 5.65, 28.61], [4.96, 5.65, 26.76], [1.16, 7.51, 26.87], [3.93, 0.06, 26.93]], "relaxed_positions_A": [[3.49, 3.61, 6.74], [3.49, 0.15, 6.74], [2.73, 5.64, 7.34], [0.54, 1.88, 7.34], [5.1, 0.13, 7.71], [5.1, 3.64, 7.71], [4.91, 5.64, 7.67], [2.65, 1.88, 7.85], [1.55, 4.16, 8.69], [1.55, 7.13, 8.69], [4.23, 3.37, 9.39], [4.23, 0.38, 9.39], [0.14, 5.64, 9.99], [2.04, 1.88, 10.16], [2.59, 0.02, 10.37], [2.59, 3.74, 10.37], [3.14, 5.64, 10.51], [5.13, 1.88, 10.8], [1.02, 4.18, 11.5], [1.02, 7.11, 11.5], [3.62, 3.35, 12.07], [3.62, 0.41, 12.07], [2.52, 5.64, 12.79], [0.56, 1.88, 12.97], [0.0, 0.0, 13.17], [0.0, 3.76, 13.17], [4.67, 5.64, 13.36], [2.71, 1.88, 13.54], [1.61, 4.17, 14.26], [1.61, 7.12, 14.26], [4.22, 3.35, 14.83], [4.22, 0.41, 14.83], [0.1, 5.64, 15.55], [2.06, 1.88, 15.73], [2.61, 0.0, 15.93], [2.61, 3.76, 15.93], [3.17, 5.64, 16.13], [5.13, 1.88, 16.31], [1.01, 4.17, 17.03], [1.01, 7.12, 17.03], [3.62, 3.35, 17.6], [3.62, 0.41, 17.6], [2.52, 5.64, 18.32], [0.56, 1.88, 18.5], [0.0, 0.0, 18.69], [0.0, 3.76, 18.69], [4.67, 5.64, 18.89], [2.71, 1.88, 19.07], [1.61, 4.17, 19.79], [1.61, 7.12, 19.79], [4.21, 3.36, 20.35], [4.21, 0.4, 20.35], [0.1, 5.64, 21.08], [2.07, 1.88, 21.28], [2.61, 7.52, 21.46], [2.61, 3.77, 21.46], [3.17, 5.64, 21.67], [5.13, 1.88, 21.81], [1.01, 4.17, 22.53], [1.01, 7.12, 22.54], [3.61, 3.38, 23.14], [3.61, 0.38, 23.14], [2.57, 5.64, 23.85], [0.49, 1.88, 23.96], [-0.02, 7.53, 24.25], [-0.02, 3.76, 24.25], [4.78, 5.64, 24.47], [2.62, 1.88, 24.51], [1.73, 3.98, 25.2], [1.73, 7.3, 25.2], [5.12, 1.88, 38.0], [1.18, 3.77, 37.93], [3.83, 3.77, 37.93], [2.51, 3.76, 36.08], [3.83, 1.88, 36.14], [1.19, 1.88, 36.14], [5.13, 1.88, 34.25], [1.21, 3.76, 34.21], [3.82, 3.76, 34.21], [2.51, 3.76, 32.35], [3.82, 1.88, 32.35], [1.2, 1.88, 32.35], [5.13, 1.88, 30.43], [1.2, 3.77, 30.48], [3.81, 3.76, 30.47], [2.48, 3.76, 28.54], [3.8, 1.88, 28.62], [1.16, 1.88, 28.52], [5.0, 1.88, 26.58], [1.13, 3.8, 26.8], [3.89, 3.73, 26.85], [5.12, 5.65, 38.0], [1.18, 0.0, 37.93], [3.83, 0.0, 37.93], [2.51, -0.0, 36.08], [3.83, 5.64, 36.14], [1.19, 5.64, 36.14], [5.13, 5.64, 34.25], [1.21, 0.0, 34.21], [3.82, -0.0, 34.21], [2.51, 0.0, 32.35], [3.82, 5.65, 32.35], [1.2, 5.64, 32.35], [5.13, 5.64, 30.45], [1.2, -0.0, 30.48], [3.81, 7.53, 30.47], [2.48, 7.53, 28.54], [3.78, 5.64, 28.64], [1.14, 5.64, 28.54], [4.92, 5.64, 26.69], [1.13, 7.49, 26.8], [3.89, 0.03, 26.85]], "largest_force_eV_per_A": 0.068}, "run_times": ["structure search with the learned potential PET-MAD and D3 (112 atoms): 292 s on 16 vCPUs (AMD EPYC).", "r²SCAN+rVV10 potentials and edges of a bulk crystal in our DFT code (20 atoms): 12 s on 16 vCPUs (AMD EPYC).", "HSE06 band edges of a bulk crystal in our DFT code (20 atoms): 19 s on 16 vCPUs (AMD EPYC).", "r²SCAN+rVV10 relaxation of a slab in our DFT code, 3 runs (42 to 112 atoms): 38 to 819 s each on 16 vCPUs (AMD EPYC).", "r²SCAN+rVV10 single point of a slab in our DFT code, 3 runs (42 to 112 atoms): 27 to 488 s each on 16 vCPUs (AMD EPYC)."]}